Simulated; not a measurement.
{"formula": "Y2AuGe2", "space_group": "C2/m", "property": "orbital make-up of the electronic states", "method": {"name": "r²SCAN, with Löwdin's projections of the states", "program": "our DFT code", "known_error": "In our tests on 61 crystals, our DFT code and VASP agreed within 0.05 eV on a centre and 1 point on a share nine times in ten, but another choice of orbitals often changes a share by 10 to 60% of itself, and typically moves a centre by 0.1 eV, or by 0.3 for an early metal's d and 0.7 for a metal's p."}, "notes": ["Our DFT code projects the states on free atoms' orbitals, made orthogonal by Löwdin's method, and our own script averages over energy, so counts and shares are approximate.", "A shell's centre is the mean energy of the middle 80% of its filled states, over all its element's atoms, and its marks are the means around their 10% and 90% points. Its count includes its share of the bonds, so a formally empty shell has one too.", "Energies are from the Fermi level, and states are counted down to −12 eV, or −17 for Y 4d, Ge 4s and Ge 4p. A shell may have gaps between its marks, so its centre is a mean and needn't be a level. Weight in a distant band can pull a mark far out, and the centre too.", "Densities of states are of both spins, and are converged to about 5%, except beside narrow peaks and in dips. Those at the Fermi level are averaged over about 0.1 eV, so beside a steep edge they take in its tail.", "The rest of the states lies in shells that aren't named, such as most elements' outer s, or in no orbital, as between the atoms. Most metals' empty p shells aren't projected on, so their neighbours' counts and shares take in part of that weight.", "The d shell of Y is wide enough to take in part of the neighbours' states, so its weight in the filled states and at the Fermi level can be too high.", "These states are calculated without spin–orbit coupling, which would split Au 5d."], "caution": "The crystal's structure or ground state is in some doubt; see the notes after the results.", "values": {"filled_shells": {"Y 4d": {"electrons_per_atom": 2.1, "centre_eV": -2.45, "lower_mark_eV": -7.6, "upper_mark_eV": -0.3}, "Au 5d": {"electrons_per_atom": 9.5, "centre_eV": -5.53, "lower_mark_eV": -6.4, "upper_mark_eV": -4.1}, "Ge 4s": {"electrons_per_atom": 1.4, "centre_eV": -9.03, "lower_mark_eV": -10.9, "upper_mark_eV": -4.1}, "Ge 4p": {"electrons_per_atom": 3.1, "centre_eV": -3.12, "lower_mark_eV": -6.6, "upper_mark_eV": -1.1}}, "states_at_the_fermi_level_per_eV_per_atom": 0.48, "mean_states_per_eV_per_atom_in_ranges_from_the_fermi_level": {"−1.5 to 0 eV": 0.4, "−0.3 to 0 eV": 0.48, "0 to 0.3 eV": 0.49, "0 to 1.5 eV": 0.43}, "shares_at_the_fermi_level_percent": {"Y 4d": 64, "Ge 4p": 21, "Au 5d": 4, "Ge 4s": 2, "the rest": 9}, "states_at_the_fermi_level_per_eV_per_atom_of_its_element": {"Y 4d": 0.77, "Au 5d": 0.1, "Ge 4s": 0.026, "Ge 4p": 0.25}}, "structure": {"cell": {"a": 10.764, "b": 4.324, "c": 10.369, "beta": 117.41}, "sites": [["Y", "4i", 0.0036, 0, 0.323], ["Y", "4i", 0.1865, 0, 0.1044], ["Au", "4i", 0.282, 0, 0.6575], ["Ge", "4i", 0.3646, 0, 0.4352], ["Ge", "4i", 0.4666, 0, 0.1081]], "relaxed_in": "r²SCAN", "starting_structure": "a guess, made by putting other elements into a known structure and scaling its cell"}, "ground_state": {"method": "r²SCAN", "program": "our DFT code", "energy_above_hull_meV_per_atom": 51, "magnetic_order": "ferromagnetic"}, "notes_on_the_results": {"notes": ["Within 1.5 eV of the Fermi level the density of states, per eV and atom and averaged over about 0.1 eV, is highest (0.53) at −0.35 eV. Within 1.5 eV of the Fermi level it is lowest (0.30) at −0.75 eV.", "The remaining notes are on the crystal's structure and ground state.", "DFT often gives a metal weak moments that the real one lacks, so this one's may not be real."]}, "run_times": {"this_property": ["Our DFT code, r²SCAN single point with density of states (10 atoms, 9×9×9 k-mesh, 17×17×17 k-mesh for the density of states, spin-polarised): 9.3 min on 16 vCPUs (Intel Xeon)."]}}